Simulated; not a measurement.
{"formula": "Zr2ZnGa3", "space_group": "R-3m", "property": "plasma frequency and Fermi velocity", "method": {"name": "r²SCAN", "program": "The DFT code and BoltzTraP2 26.3.1", "known_error": "In our tests on 28 metals, its plasma frequencies missed the measured ones by 13% in the median and were mostly too high, most of all in the magnets Fe and FeSn, at 1.7 and 2.6 times the measured."}, "notes": ["BoltzTraP2 interpolated the bands from 580 irreducible k-points. The sums over the Fermi surface are at 300 K, without spin–orbit coupling. The plasma frequency is Drude's, unscreened. All electrons are taken to have one mean free path λ, which isn't calculated. Correlations that make electrons heavier are left out.", "These are the figures of the magnetic order that is given, and can change much with that order."], "caution": "The crystal's structure or ground state is in some doubt; see the notes after the results.", "structure": {"cell": {"a": 5.258, "c": 12.646}, "sites": [["Zr", "6c", 0, 0, 0.3752], ["Zn", "3a", 0, 0, 0], ["Ga", "9d", 0.5, 0, 0.5]], "relaxed_in": "r²SCAN", "starting_structure": "a guess, made by putting other elements into another crystal's structure, and relaxing or resizing it with learned potentials"}, "values": {"plasma_frequency_eV": 3.17, "rms_fermi_velocity_1e5_m_per_s": 3.72, "resistivity_times_mean_free_path_1e-16_ohm_m2": 19.6, "lowest_plasma_frequency_eV": 3.09, "highest_plasma_frequency_eV": 3.21, "resistivity_times_mean_free_path_along_best_axis_1e-16_ohm_m2": 19.3, "resistivity_times_mean_free_path_along_worst_axis_1e-16_ohm_m2": 19.7, "spin_polarisation_of_current_percent": 9}, "ground_state": {"method": "r²SCAN", "program": "dft", "energy_above_hull_meV_per_atom": 53, "magnetic_order": "ferromagnetic", "kind_of_order_is_decided_in_this_method": false}, "notes_on_the_results": {"notes": ["The plasma frequency is 3.21 eV in the ab plane and 3.09 along c, with a root mean square of 3.17.", "The resistivity times λ is 19.7 × 10⁻¹⁶ Ω m² in the ab plane and 19.3 along c, with a harmonic mean of 19.6.", "The mean plasma frequency is 2.34 eV for the majority spin and 2.13 eV for the minority spin, which add in squares. In these sums the two spins have 0.25 and 0.22 states per eV and atom, with root-mean-square velocities of 3.76 and 3.67 × 10⁵ m/s. With one relaxation time, the current's spin polarisation is 9%, in favour of the majority spin.", "The remaining notes are on the crystal's structure and ground state.", "The magnetic order is undecided, since the lowest states are too close to rank with confidence. DFT often gives a metal weak moments that the real one lacks, so this one's may not be real."]}, "run_times": {"this_property": ["r²SCAN single point with band energies, 5 runs (6 atoms, 1,024 k-points, spin-polarised): from 13 s (bands at 85 k-points) to 26 s (bands at 320 k-points) on 16 vCPUs (AMD EPYC), summing to 1.7 min.", "BoltzTraP2, band interpolation and Boltzmann transport, 3 runs (6 atoms): from 5 s (8 bands, 85 irreducible k-points) to 12 s (9 bands, 580 irreducible k-points) on 4 vCPUs (AMD EPYC), summing to 25 s.", "Together these used 29 vCPU-minutes."]}}